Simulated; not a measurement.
{"series": "Reactions of Nb(CH3)3Cl2 in the gas: insertion at Nb–Cl", "what_changes": "the other molecule", "about": "These values are gathered from the members' own records, and the series may have further members that aren't given here. A pair of members is compared in the methods that have both. The methods disagree on it if two put it in opposite orders, each by more than any stated margin, and it's otherwise too close to tell if one is within that margin. Signs are counted likewise. A percentage is null where the mean size is within the margin. Agreement between methods doesn't show that they're right.", "quantities": [{"quantity": "the reaction's enthalpy at 298 K, in kJ/mol", "methods_and_checks": ["Single points in def2-TZVPD in PySCF, on ωB97X-D3(BJ) structures (or in a few cases ωB97X-V's) that the learned potential OrbMol-v2 proposed, with harmonic thermal terms. Each is one reaction of free molecules in the gas, which was listed by rule, and the pair may react faster in another way. Against measurements on small molecules, ωB97M-V missed three of our five marks. Its reaction enthalpies are off by 7 kJ/mol on average (8%) in 27 cases with no transition metal, which passed, and by 20 (24%) in 14 with one, which missed. Its 16 rates of abstraction are off threefold on average, which passed. Its 12 other rates are off twentyfold, and their changes between like cases by 106%, which missed. The worst are its only two of transition metals: Ti(NMe2)4 with NH3 is ten million times too slow, for no known reason, and Fe(CO)4 with H2, which changes spin, 20,000 times too fast. Its 20 activation energies are off by 7 kJ/mol (42%), which missed. In that order CCSD(T), which lacks that Ti case, is off by 6%, 16%, elevenfold, eightfold and 21%. Four more cases have no calculated rate. Nearly all the rates are of silanes and germanes, and none is of Mo, W, Ru, Rh or Ir, nor of an exchange between centres, a silylation, an addition to an oxo or a transfer of O."], "members": [{"member": "Nb(CH3)3Cl2 + SiCl2 → Nb(SiCl3)(CH3)3Cl", "note": "Its own record has doubts.", "ωB97M-V": -93.6, "PW6B95-D3(BJ)": -99.0, "PBE0-D3(BJ)": -112.1, "r²SCAN-D4": -101.5}, {"member": "Nb(CH3)3Cl2 + SiF2 → Nb(SiClF2)(CH3)3Cl", "note": "Its own record has doubts.", "ωB97M-V": -88.7, "PW6B95-D3(BJ)": -95.3, "PBE0-D3(BJ)": -108.8, "r²SCAN-D4": -106.4}, {"member": "Nb(CH3)3Cl2 + SiH2 → Nb(SiH2Cl)(CH3)3Cl", "note": "Its own record has doubts.", "ωB97M-V": -169.9, "PW6B95-D3(BJ)": -180.5, "PBE0-D3(BJ)": -187.1, "r²SCAN-D4": -180.6}], "agreement": {"margin": 4.0, "all methods": {"on_each_member's_sign": {"agree": 3, "disagree": 0}, "on_each_pair's_order": {"agree": 2, "disagree": 1}}, "PW6B95-D3(BJ) against ωB97M-V": {"on_each_member's_sign": {"agree": 3, "disagree": 0}, "on_each_pair's_order": {"agree": 2, "disagree": 0, "too_close_to_tell": 1}, "mean_difference": -7.53, "mean_absolute_difference_as_percent_of_the_mean_size": 6.4, "mean_absolute_difference_in_changes_between_members_as_percent_of_their_mean_size": 6.4}, "PBE0-D3(BJ) against ωB97M-V": {"on_each_member's_sign": {"agree": 3, "disagree": 0}, "on_each_pair's_order": {"agree": 2, "disagree": 0, "too_close_to_tell": 1}, "mean_difference": -18.6, "mean_absolute_difference_as_percent_of_the_mean_size": 15.8, "mean_absolute_difference_in_changes_between_members_as_percent_of_their_mean_size": 3.6}, "r²SCAN-D4 against ωB97M-V": {"on_each_member's_sign": {"agree": 3, "disagree": 0}, "on_each_pair's_order": {"agree": 2, "disagree": 1}, "mean_difference": -12.1, "mean_absolute_difference_as_percent_of_the_mean_size": 10.3, "mean_absolute_difference_in_changes_between_members_as_percent_of_their_mean_size": 12.1}}}]}